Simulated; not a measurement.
{"what": "One Ar atom of 50 eV hits α-cristobalite SiO₂(101) with 4.9 F per nm², along the normal, as an ion from a plasma would", "aimed_at": "a point 0.1 Å from the highest Si atom", "series": "Other records change one of the energy, the projectile, the angle, the aim and the surface.", "method": "Born–Oppenheimer dynamics on r²SCAN forces from plane-wave PAW DFT in VASP, at a cutoff of 400 eV, with the PAW files O_GW_new, Si_GW, H_GW, F_GW_new and Ar_GW, the Γ point, Gaussian smearing of 0.08 eV and no dipole correction. Our script moved the atoms by velocity Verlet, with a varying time step. The slab was relaxed in r²SCAN, to forces of 0.03 eV/Å, and starts at rest, with no thermal or zero-point motion. The Ar arrives as a neutral atom with 50 eV far from the surface, and stands for an ion that has been neutralised on its way in. The atoms at the slab's back are on weak springs, with friction and a mass of at least 16 daltons, so that they take up the shock as a deep solid would. Atoms over 5.1 Å to the side of the first contact have a weaker friction, which takes up what would have spread sideways, unless the projectile has touched them or they're off their sites. Spin-polarised states are tried as atoms come loose. They're also tried every 70 steps while a bond is broken. If a trial's state is lower, and the atom or group that gains the moment is loose, that gets the difference back as motion, having been pulled back by too high a state. Otherwise the difference is lost. Whatever comes clear of the slab is taken out of the cell, and its energy is corrected for the rest of its way by calculating it and the slab apart. The run ends 60 fs after the last atom had 1 eV or was on its way out, or at a limit of time or steps. It goes on for up to 510 fs after the hardest collision while a halogen, or a projectile heavier than He, is driven in and most of the energy is potential, since it may then rebound. If a bond has changed, an atom other than H is over 2 Å from its place, or the slab has gained or lost an atom, it's then relaxed with its back held, which is a sudden quench.", "surface": "The slab was cut from the bulk crystal, with two sheets of tetrahedra. Its lowest layers are held at the bulk's places, and their cut bonds are capped with H. Its top was annealed with the learned potential PET-MAD-S 1.6, and r²SCAN+rVV10 then chose among several forms. For this impact it was thickened by 4.0 Å of its crystal. The cell is Si₄₈O₈₈F₈H₈, over 163 Å², and 12.2 Å thick. Here only 40 atoms count as its back, and the rest are free.", "known_errors": "This is one trajectory, and no yield or mean. The first collision changes smoothly with the aim and the energy, but what leaves and what damage stays can change wholly with a shift of a few tenths of an Å, as a real surface's vibrations would bring. The surface is undamaged, where one under a plasma is soon disordered. The electrons stay in their ground state, so an ion's neutralisation energy and any heating of the electrons are left out. Along the part of its path that lies no more than 1 Å outside the slab, Lindhard and Scharff's formula puts the projectile's loss to them at 1.3 eV (3% of its energy), which is only a rough guide for so slow an atom, and ignores the slab's gap, which should lessen it. The usual cells' sizes and frictions were tested with the learned potential NEP89 and a ZBL repulsion, on 780 impacts of Ar at 25 to 75 eV on 13 surfaces, against cells of about 800 to 1,500 atoms, which for the amorphous ones were wider but no deeper. The projectile's fate was the same in 97%, and the energy that it kept differed by a mean 0.4% of the impact's. Where either cell lost an atom off its top, both lost as many in about 70%. The counts of broken bonds differed by 28% of their mean. This sort of impact hasn't been checked against measurements.", "depths": "Depths count down from the host's top, which is the highest atom of its own elements in the slab at rest, outside any loose molecule, and are negative above that. Bonds are judged by distance.", "first_atoms_near_the_line_of_flight_in_r²SCAN": [{"atom": "F", "depth_Å": -1.32, "off_the_line_by_Å": 0.72, "bonded_to": "1 Si", "its_shortest_bond_Å": 1.57, "Bader_charge_e": -0.83}, {"atom": "Si", "depth_Å": 0.1, "off_the_line_by_Å": 0.1, "bonded_to": "3 O and 1 F", "its_shortest_bond_Å": 1.57, "Bader_charge_e": 3.24}, {"atom": "O", "depth_Å": 0.01, "off_the_line_by_Å": 1.51, "bonded_to": "2 Si", "its_shortest_bond_Å": 1.61, "Bader_charge_e": -1.6}, {"atom": "O", "depth_Å": 0.54, "off_the_line_by_Å": 1.61, "bonded_to": "2 Si", "its_shortest_bond_Å": 1.61, "Bader_charge_e": -1.61}], "outcome_in_r²SCAN": "The Ar is reflected, and keeps 3.87 eV (7.7% of its energy). Nothing else leaves within 227 fs. Once relaxed, atoms of the slab that have moved by over 1 Å: 1 Si, 1 O and 1 F (the deepest began 2.5 Å beneath the host's top). The furthest move is 7.53 Å. Bonds between its remaining atoms that are broken: 1 Si–F. New ones: 1 Si–O and 1 Si–F (1.67 to 1.86 Å).", "the_trajectory_in_r²SCAN": {"fs": 227, "steps": 131, "the_projectile's_greatest_depth_Å": -0.92, "its_closest_approaches_Å": {"F": 1.44, "O": 1.74, "Si": 1.74}, "what_came_clear": [{"what": "Ar", "through": "the top", "clear_after_fs": 169, "kinetic_energy_far_away_eV": 3.87, "degrees_from_the_normal": 54, "turned_by_degrees": 126, "cost_of_the_rest_of_its_way_when_taken_out_eV": 0.02}], "greatest_kinetic_energy_of_one_of_the_slab's_atoms_eV": {"Si": {"in_the_trajectory": 3.51, "from_a_head-on_collision_of_two_free_atoms": 48.48}, "O": {"in_the_trajectory": 4.02, "from_a_head-on_collision_of_two_free_atoms": 40.84}, "F": {"in_the_trajectory": 23.04, "from_a_head-on_collision_of_two_free_atoms": 43.68}}, "where_the_energy_is_at_the_end_eV": {"the_motion_of_all_that_left": 3.87, "the_motion_of_all_that_stayed": 14.25, "potential_energy": 20.9, "taken_up_by_friction": 11.61, "lost_by_the_total's_error": -0.63}, "some_steps": {"columns": ["fs", "the projectile's depth, Å", "its kinetic energy, eV", "its nearest atom, Å", "the slab's kinetic energy, eV", "the potential energy, eV"], "rows": [[0.8, -4.47, 50.01, "F 3.23", 0.0, -0.01], [5.0, -3.82, 49.84, "F 2.60", 0.0, 0.13], [9.2, -3.17, 48.11, "F 1.99", 0.03, 1.8], [13.5, -2.55, 38.09, "F 1.52", 1.68, 10.18], [16.1, -2.22, 28.02, "F 1.44", 7.68, 14.28], [19.2, -1.9, 21.53, "F 1.63", 18.45, 9.89], [26.2, -1.34, 13.46, "Si 1.76", 25.04, 11.4], [37.8, -0.93, 3.46, "O 1.89", 27.9, 18.5], [65.9, -1.18, 4.48, "O 3.02", 18.95, 26.06], [94.2, -1.63, 3.95, "F 2.41", 19.86, 24.85], [140.2, -2.73, 3.9, "F 3.32", 17.21, 24.57], [168.9, -3.46, 3.89, "O 3.73", 17.78, 21.7], [209.9, null, null, null, 16.13, 20.07]]}}, "the_hardest_collision": {"about": "The step with the greatest force on the projectile, before anything had left. Its potential energy counts from the slab at rest and the projectile far away, and is a single point in each method on r²SCAN's structures.", "fs": 16.1, "depth_Å": -2.22, "nearest_atom": "F", "distance_Å": 1.44, "r²SCAN_force_eV_per_Å": 42.1, "the_projectile's_kinetic_energy_eV": 28.02, "potential_energy_eV": {"r²SCAN": 14.28, "r²SCAN+rVV10": 14.18, "PBEsol": 13.65, "RPBE": 14.57}, "the_methods'_spread": "0.92 eV, which is 2% of the impact's energy"}, "afterwards": {"about": "The slab was relaxed in r²SCAN to forces of 0.05 eV/Å, which can leave a few tenths of an eV of strain. The lasting energy is that of this slab, and of each atom or group that was taken out, relaxed and at rest, over the untouched slab's and the free projectile's. The other methods' are single points on r²SCAN's structures.", "lasting_energy_eV (negative is downhill)": {"r²SCAN": 4.36, "r²SCAN+rVV10": 4.31, "PBEsol": 3.82, "RPBE": 4.1}, "methods_on_its_sign": "they agree", "starting_places_with_no_like_atom_within_1_Å": "1 Si, 1 O and 1 F", "the_furthest_moves_of_over_1_Å": ["F from -0.33 -0.64 1.32 to -3.50 -5.90 -3.02", "Si from -0.09 -0.03 -0.10 to 0.39 0.63 -1.16", "O from -3.84 -4.77 -2.53 to -3.66 -3.75 -2.21"]}, "starting_structure": {"about": "36 atoms at and beneath the first contact, relaxed in r²SCAN. All places are in Cartesian Å, with x and y from the aim, and z from the host's top. The line of flight crosses x = y = 0 at z = -0.10.", "cell": [[12.857, 0.0, 0.0], [-2.052, 12.692, 0.0], [0.0, 0.0, 26.2]], "r²SCAN_gap_on_these_k-points_eV": 6.71, "atoms": ["F -4.05 2.53 1.34", "F -0.33 -0.64 1.32", "F 3.39 -3.82 1.32", "F -4.01 -1.17 0.90", "F -0.28 -4.35 0.90", "O 1.20 0.92 -0.01", "O -2.53 4.09 -0.01", "O 4.93 -2.25 0.00", "Si -3.82 3.13 -0.09", "Si -0.09 -0.03 -0.10", "Si 3.64 -3.21 -0.11", "O -1.39 0.82 -0.54", "O 2.34 -2.36 -0.54", "Si -3.99 -1.77 -0.55", "Si 1.41 4.57 -0.55", "Si -0.26 -4.95 -0.55", "Si 5.14 1.40 -0.55", "O 2.32 3.24 -0.57", "O -3.08 -3.10 -0.57", "O 3.64 1.01 -0.99", "O -0.09 4.18 -0.99", "Si 2.18 1.70 -1.03", "Si -1.55 4.87 -1.03", "O 0.08 -1.23 -1.18", "O -3.65 1.95 -1.17", "O -3.37 -0.68 -1.56", "O 0.36 -3.85 -1.56", "Si 1.10 -2.42 -1.58", "Si -2.63 0.76 -1.57", "O 1.57 1.58 -2.53", "O -2.11 1.01 -3.07", "O 1.62 -2.16 -3.08", "Si 1.80 2.15 -4.02", "O 0.50 3.00 -4.46", "Si -2.10 0.40 -4.57", "O -1.19 -0.93 -4.65"]}, "run_times": ["r²SCAN relaxation in VASP (152 atoms): 3,633 s on 32 vCPUs (Intel Xeon).", "single points of a free atom or molecule in VASP, in several spin states (r²SCAN) (1 atoms): 32 s on 16 vCPUs (AMD EPYC).", "a leg of a r²SCAN trajectory in VASP, 2 runs (153 atoms): 2,883 to 7,277 s each on 32 vCPUs (AMD EPYC).", "r²SCAN relaxation in VASP, after an impact, 2 runs (152 atoms): 1,543 to 7,864 s each on 32 vCPUs (AMD EPYC).", "single points in VASP (r²SCAN, r²SCAN+rVV10, PBEsol, RPBE), 3 runs (152 to 153 atoms): 373 to 447 s each on 32 vCPUs (AMD EPYC, Intel Xeon).", "single points of a free atom or molecule in VASP, in several spin states (r²SCAN, r²SCAN+rVV10, PBEsol, RPBE) (1 atoms): 54 s on 16 vCPUs (AMD EPYC).", "r²SCAN single point in VASP, with Bader's charges by critic2 (152 atoms): 305 s on 32 vCPUs (AMD EPYC)."]}